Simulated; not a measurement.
{"series": "On bare MgO(100), a reagent hands one F to one Mg atom, while the rest of it bonds to an O atom", "what_changes": "the reagent", "about": "These values are gathered from the members' own records, and the series may have further members that aren't given here. A pair of members is compared in the methods that have both. The methods disagree on it if two put it in opposite orders, each by more than any stated margin, and it's otherwise too close to tell if one is within that margin. Signs are counted likewise. A percentage is null where the mean size is within the margin. Agreement between methods doesn't show that they're right.", "quantities": [{"quantity": "the barrier from the lowest earlier minimum on the surface to the saddle, in eV", "methods_and_checks": ["A model of a step in thermal atomic layer etching. Materials and reagents are varied systematically, so this pair needn't be a known or workable etch. A star marks what is bound to the surface. Each gas is the one written molecule, though some would condense or form dimers, as those of Al and Ga do strongly. Plane-wave PAW DFT on slabs in the DFT code, with no zero-point terms. A learned potential proposed the structures, r²SCAN+rVV10 converged them, and any other method is a single point on those. This sort of step hasn't been checked against measurements on surfaces. RPBE has no dispersion term, so can put a state that dispersion binds, as it does a large adsorbed molecule, far too high. The methods' agreement is therefore also counted without it. A search with twice the effort and another seed led DFT to a highest saddle or a product over 0.1 eV lower in 8 of 28 repeated cases (by up to 1.19 eV), and to another sort of outcome in 3. On bare oxides alone, it found a lower one in 4 of 7. Products in which the halogen has also taken the site of one of the surface's O weren't sought, so the series leave out the few that turned up. "], "members": [{"member": "BF₃", "note": "O* + BF₃ → O–BF₂* + F*. B goes to a bridging O of the same Mg atom. A learned potential found a saddle 0.9 eV lower, which doesn't lead to the named product. The B–O bond forms before the path's start. A rough scan in DFT found no higher saddle on the way into that adduct. Its path's highest saddle is another motion's."}, {"member": "CF₄", "note": "O* + CF₄ → O–CF₃* + F*. C goes to a bridging O of the same Mg atom.", "r²SCAN+rVV10": 2.26, "HSE06-D3(BJ)": 2.61, "rev-vdW-DF2": 2.16, "RPBE": 2.58, "ωB97M-V": 2.56}, {"member": "COF₂", "note": "O* + COF₂ → O–COF* + F*. C goes to a bridging O that isn't bonded to that Mg atom. A learned potential found a saddle 0.5 eV lower, which doesn't lead to the named product. The C–O bond forms before the path's start. A rough scan in DFT found no higher saddle on the way into that adduct. Its path's highest saddle is another motion's."}, {"member": "GeF₄", "note": "O* + GeF₄ → O–GeF₃* + F*. Ge goes to a bridging O that isn't bonded to that Mg atom. The Ge–O bond forms before the path's start. A rough scan in DFT found no higher saddle on the way into that adduct. DFT also followed a path whose top lies 1.39 eV lower. Its path's highest saddle is another motion's."}, {"member": "MoF₆", "note": "O* + MoF₆ → O–MoF₅* + F*. Mo goes to a bridging O that isn't bonded to that Mg atom. A learned potential found a saddle 0.6 eV lower, which doesn't lead to the named product. The Mo–O bond is already made at the path's start, and its forming may have a barrier. The gap all but closes on the way. Its own record lists a doubt.", "r²SCAN+rVV10": 1.62, "HSE06-D3(BJ)": 1.63, "rev-vdW-DF2": 1.39, "RPBE": 1.14}, {"member": "NbF₅", "note": "O* + NbF₅ → O–NbF₄* + F*. Nb goes to a bridging O of the same Mg atom. A learned potential found a saddle 1.1 eV lower, which doesn't lead to the named product. The Nb–O bond is already made at the path's start, and its forming may have a barrier. Its path's highest saddle is another motion's."}, {"member": "PF₅", "note": "O* + PF₅ → O–PF₄* + F*. P goes to a bridging O that isn't bonded to that Mg atom. The P–O bond forms before the path's start. A rough scan in DFT found no higher saddle on the way into that adduct. Its path's highest saddle is another motion's."}, {"member": "SF₄", "note": "O* + SF₄ → O–SF₃* + F*. S goes to a bridging O of the same Mg atom. The S–O bond forms before the path's start. A rough scan in DFT found no higher saddle on the way into that adduct.", "r²SCAN+rVV10": 0.59, "HSE06-D3(BJ)": 0.57, "rev-vdW-DF2": 0.62, "RPBE": 0.53, "ωB97M-V": 0.51}, {"member": "SOF₂", "note": "O* + SOF₂ → O–SOF* + F*. S goes to a bridging O of the same Mg atom. The S–O bond forms before the path's start. Any barrier on the way into that adduct is unknown. Other bonds have also changed by the path's end. Another bond has changed by its saddle, so its barrier may be partly another reaction's. The gap all but closes on the way. Its path's highest saddle is another motion's."}, {"member": "SiF₄", "note": "O* + SiF₄ → O–SiF₃* + F*. Si goes to a bridging O of the same Mg atom. The Si–O bond is already made at the path's start, so its saddle is only a later part's, and an earlier one may lie higher. DFT also followed a path whose top lies 0.15 eV lower. Its path's highest saddle is another motion's."}, {"member": "TaF₅", "note": "O* + TaF₅ → O–TaF₄* + F*. Ta goes to a bridging O of the same Mg atom. A learned potential found a saddle 1.0 eV lower, which doesn't lead to the named product. The Ta–O bond is already made at the path's start, and its forming may have a barrier. Its path's highest saddle is another motion's."}, {"member": "TiF₄", "note": "O* + TiF₄ → O–TiF₃* + F*. Ti goes to a bridging O of the same Mg atom. The Ti–O bond is already made at the path's start, and its forming may have a barrier. Its path's highest saddle is another motion's."}, {"member": "WOF₄", "note": "O* + WOF₄ → O–WOF₃* + F*. W goes to a bridging O of the same Mg atom. The W–O bond is already made at the path's start, and its forming may have a barrier. Its path's highest saddle is another motion's."}], "agreement": {"margin": 0.03, "all methods but RPBE": {"on_each_member's_sign": {"agree": 3, "disagree": 0}, "on_each_pair's_order": {"agree": 3, "disagree": 0}}, "all methods": {"on_each_member's_sign": {"agree": 3, "disagree": 0}, "on_each_pair's_order": {"agree": 3, "disagree": 0}}, "HSE06-D3(BJ) against r²SCAN+rVV10": {"on_each_member's_sign": {"agree": 3, "disagree": 0}, "on_each_pair's_order": {"agree": 3, "disagree": 0}, "mean_difference": 0.113, "mean_absolute_difference_as_percent_of_the_mean_size": 8.5, "mean_absolute_difference_in_changes_between_members_as_percent_of_their_mean_size": 22.2}, "rev-vdW-DF2 against r²SCAN+rVV10": {"on_each_member's_sign": {"agree": 3, "disagree": 0}, "on_each_pair's_order": {"agree": 3, "disagree": 0}, "mean_difference": -0.1, "mean_absolute_difference_as_percent_of_the_mean_size": 8.1, "mean_absolute_difference_in_changes_between_members_as_percent_of_their_mean_size": 15.6}, "ωB97M-V against r²SCAN+rVV10": {"on_each_member's_sign": {"agree": 2, "disagree": 0}, "on_each_pair's_order": {"agree": 1, "disagree": 0}, "mean_difference": 0.11, "mean_absolute_difference_as_percent_of_the_mean_size": 13.3, "mean_absolute_difference_in_changes_between_members_as_percent_of_their_mean_size": 22.8}, "RPBE against r²SCAN+rVV10": {"on_each_member's_sign": {"agree": 3, "disagree": 0}, "on_each_pair's_order": {"agree": 3, "disagree": 0}, "mean_difference": -0.0733, "mean_absolute_difference_as_percent_of_the_mean_size": 19.2, "mean_absolute_difference_in_changes_between_members_as_percent_of_their_mean_size": 47.9}}}, {"quantity": "the largest rise on the whole way from the reactants to the products, any desorption included, in eV", "methods_and_checks": ["A model of a step in thermal atomic layer etching. Materials and reagents are varied systematically, so this pair needn't be a known or workable etch. A star marks what is bound to the surface. Each gas is the one written molecule, though some would condense or form dimers, as those of Al and Ga do strongly. Plane-wave PAW DFT on slabs in the DFT code, with no zero-point terms. A learned potential proposed the structures, r²SCAN+rVV10 converged them, and any other method is a single point on those. This sort of step hasn't been checked against measurements on surfaces. RPBE has no dispersion term, so can put a state that dispersion binds, as it does a large adsorbed molecule, far too high. The methods' agreement is therefore also counted without it. A search with twice the effort and another seed led DFT to a highest saddle or a product over 0.1 eV lower in 8 of 28 repeated cases (by up to 1.19 eV), and to another sort of outcome in 3. On bare oxides alone, it found a lower one in 4 of 7. Products in which the halogen has also taken the site of one of the surface's O weren't sought, so the series leave out the few that turned up. "], "members": [{"member": "BF₃", "note": "O* + BF₃ → O–BF₂* + F*. B goes to a bridging O of the same Mg atom. A learned potential found a saddle 0.9 eV lower, which doesn't lead to the named product. The B–O bond forms before the path's start. A rough scan in DFT found no higher saddle on the way into that adduct. Its path's highest saddle is another motion's."}, {"member": "CF₄", "note": "O* + CF₄ → O–CF₃* + F*. C goes to a bridging O of the same Mg atom.", "r²SCAN+rVV10": 2.26, "HSE06-D3(BJ)": 2.61, "rev-vdW-DF2": 2.16, "RPBE": 2.75, "ωB97M-V": 2.56}, {"member": "COF₂", "note": "O* + COF₂ → O–COF* + F*. C goes to a bridging O that isn't bonded to that Mg atom. A learned potential found a saddle 0.5 eV lower, which doesn't lead to the named product. The C–O bond forms before the path's start. A rough scan in DFT found no higher saddle on the way into that adduct. Its path's highest saddle is another motion's."}, {"member": "GeF₄", "note": "O* + GeF₄ → O–GeF₃* + F*. Ge goes to a bridging O that isn't bonded to that Mg atom. The Ge–O bond forms before the path's start. A rough scan in DFT found no higher saddle on the way into that adduct. DFT also followed a path whose top lies 1.39 eV lower. Its path's highest saddle is another motion's."}, {"member": "MoF₆", "note": "O* + MoF₆ → O–MoF₅* + F*. Mo goes to a bridging O that isn't bonded to that Mg atom. A learned potential found a saddle 0.6 eV lower, which doesn't lead to the named product. The Mo–O bond is already made at the path's start, and its forming may have a barrier. The gap all but closes on the way. Its own record lists a doubt.", "r²SCAN+rVV10": 1.62, "HSE06-D3(BJ)": 1.63, "rev-vdW-DF2": 1.39, "RPBE": 1.14}, {"member": "NbF₅", "note": "O* + NbF₅ → O–NbF₄* + F*. Nb goes to a bridging O of the same Mg atom. A learned potential found a saddle 1.1 eV lower, which doesn't lead to the named product. The Nb–O bond is already made at the path's start, and its forming may have a barrier. Its path's highest saddle is another motion's."}, {"member": "PF₅", "note": "O* + PF₅ → O–PF₄* + F*. P goes to a bridging O that isn't bonded to that Mg atom. The P–O bond forms before the path's start. A rough scan in DFT found no higher saddle on the way into that adduct. Its path's highest saddle is another motion's."}, {"member": "SF₄", "note": "O* + SF₄ → O–SF₃* + F*. S goes to a bridging O of the same Mg atom. The S–O bond forms before the path's start. A rough scan in DFT found no higher saddle on the way into that adduct.", "r²SCAN+rVV10": 0.59, "HSE06-D3(BJ)": 0.57, "rev-vdW-DF2": 0.62, "RPBE": 0.53, "ωB97M-V": 0.51}, {"member": "SOF₂", "note": "O* + SOF₂ → O–SOF* + F*. S goes to a bridging O of the same Mg atom. The S–O bond forms before the path's start. Any barrier on the way into that adduct is unknown. Other bonds have also changed by the path's end. Another bond has changed by its saddle, so its barrier may be partly another reaction's. The gap all but closes on the way. Its path's highest saddle is another motion's."}, {"member": "SiF₄", "note": "O* + SiF₄ → O–SiF₃* + F*. Si goes to a bridging O of the same Mg atom. The Si–O bond is already made at the path's start, so its saddle is only a later part's, and an earlier one may lie higher. DFT also followed a path whose top lies 0.15 eV lower. Its path's highest saddle is another motion's."}, {"member": "TaF₅", "note": "O* + TaF₅ → O–TaF₄* + F*. Ta goes to a bridging O of the same Mg atom. A learned potential found a saddle 1.0 eV lower, which doesn't lead to the named product. The Ta–O bond is already made at the path's start, and its forming may have a barrier. Its path's highest saddle is another motion's."}, {"member": "TiF₄", "note": "O* + TiF₄ → O–TiF₃* + F*. Ti goes to a bridging O of the same Mg atom. The Ti–O bond is already made at the path's start, and its forming may have a barrier. Its path's highest saddle is another motion's."}, {"member": "WOF₄", "note": "O* + WOF₄ → O–WOF₃* + F*. W goes to a bridging O of the same Mg atom. The W–O bond is already made at the path's start, and its forming may have a barrier. Its path's highest saddle is another motion's."}], "agreement": {"margin": 0.03, "all methods but RPBE": {"on_each_member's_sign": {"agree": 3, "disagree": 0}, "on_each_pair's_order": {"agree": 3, "disagree": 0}}, "all methods": {"on_each_member's_sign": {"agree": 3, "disagree": 0}, "on_each_pair's_order": {"agree": 3, "disagree": 0}}, "HSE06-D3(BJ) against r²SCAN+rVV10": {"on_each_member's_sign": {"agree": 3, "disagree": 0}, "on_each_pair's_order": {"agree": 3, "disagree": 0}, "mean_difference": 0.113, "mean_absolute_difference_as_percent_of_the_mean_size": 8.5, "mean_absolute_difference_in_changes_between_members_as_percent_of_their_mean_size": 22.2}, "rev-vdW-DF2 against r²SCAN+rVV10": {"on_each_member's_sign": {"agree": 3, "disagree": 0}, "on_each_pair's_order": {"agree": 3, "disagree": 0}, "mean_difference": -0.1, "mean_absolute_difference_as_percent_of_the_mean_size": 8.1, "mean_absolute_difference_in_changes_between_members_as_percent_of_their_mean_size": 15.6}, "ωB97M-V against r²SCAN+rVV10": {"on_each_member's_sign": {"agree": 2, "disagree": 0}, "on_each_pair's_order": {"agree": 1, "disagree": 0}, "mean_difference": 0.11, "mean_absolute_difference_as_percent_of_the_mean_size": 13.3, "mean_absolute_difference_in_changes_between_members_as_percent_of_their_mean_size": 22.8}, "RPBE against r²SCAN+rVV10": {"on_each_member's_sign": {"agree": 3, "disagree": 0}, "on_each_pair's_order": {"agree": 3, "disagree": 0}, "mean_difference": -0.0167, "mean_absolute_difference_as_percent_of_the_mean_size": 23.0, "mean_absolute_difference_in_changes_between_members_as_percent_of_their_mean_size": 58.1}}}, {"quantity": "the saddle's energy from the gas, in eV", "methods_and_checks": ["A model of a step in thermal atomic layer etching. Materials and reagents are varied systematically, so this pair needn't be a known or workable etch. A star marks what is bound to the surface. Each gas is the one written molecule, though some would condense or form dimers, as those of Al and Ga do strongly. Plane-wave PAW DFT on slabs in the DFT code, with no zero-point terms. A learned potential proposed the structures, r²SCAN+rVV10 converged them, and any other method is a single point on those. This sort of step hasn't been checked against measurements on surfaces. RPBE has no dispersion term, so can put a state that dispersion binds, as it does a large adsorbed molecule, far too high. The methods' agreement is therefore also counted without it. A search with twice the effort and another seed led DFT to a highest saddle or a product over 0.1 eV lower in 8 of 28 repeated cases (by up to 1.19 eV), and to another sort of outcome in 3. On bare oxides alone, it found a lower one in 4 of 7. Products in which the halogen has also taken the site of one of the surface's O weren't sought, so the series leave out the few that turned up. "], "members": [{"member": "BF₃", "note": "O* + BF₃ → O–BF₂* + F*. B goes to a bridging O of the same Mg atom. A learned potential found a saddle 0.9 eV lower, which doesn't lead to the named product. The B–O bond forms before the path's start. A rough scan in DFT found no higher saddle on the way into that adduct. Its path's highest saddle is another motion's."}, {"member": "CF₄", "note": "O* + CF₄ → O–CF₃* + F*. C goes to a bridging O of the same Mg atom.", "r²SCAN+rVV10": 1.98, "HSE06-D3(BJ)": 2.38, "rev-vdW-DF2": 2.0, "RPBE": 2.75, "ωB97M-V": 2.3}, {"member": "COF₂", "note": "O* + COF₂ → O–COF* + F*. C goes to a bridging O that isn't bonded to that Mg atom. A learned potential found a saddle 0.5 eV lower, which doesn't lead to the named product. The C–O bond forms before the path's start. A rough scan in DFT found no higher saddle on the way into that adduct. Its path's highest saddle is another motion's."}, {"member": "GeF₄", "note": "O* + GeF₄ → O–GeF₃* + F*. Ge goes to a bridging O that isn't bonded to that Mg atom. The Ge–O bond forms before the path's start. A rough scan in DFT found no higher saddle on the way into that adduct. DFT also followed a path whose top lies 1.39 eV lower. Its path's highest saddle is another motion's."}, {"member": "MoF₆", "note": "O* + MoF₆ → O–MoF₅* + F*. Mo goes to a bridging O that isn't bonded to that Mg atom. A learned potential found a saddle 0.6 eV lower, which doesn't lead to the named product. The Mo–O bond is already made at the path's start, and its forming may have a barrier. The gap all but closes on the way. Its own record lists a doubt.", "r²SCAN+rVV10": -0.77, "HSE06-D3(BJ)": -0.72, "rev-vdW-DF2": -0.48, "RPBE": 0.42}, {"member": "NbF₅", "note": "O* + NbF₅ → O–NbF₄* + F*. Nb goes to a bridging O of the same Mg atom. A learned potential found a saddle 1.1 eV lower, which doesn't lead to the named product. The Nb–O bond is already made at the path's start, and its forming may have a barrier. Its path's highest saddle is another motion's."}, {"member": "PF₅", "note": "O* + PF₅ → O–PF₄* + F*. P goes to a bridging O that isn't bonded to that Mg atom. The P–O bond forms before the path's start. A rough scan in DFT found no higher saddle on the way into that adduct. Its path's highest saddle is another motion's."}, {"member": "SF₄", "note": "O* + SF₄ → O–SF₃* + F*. S goes to a bridging O of the same Mg atom. The S–O bond forms before the path's start. A rough scan in DFT found no higher saddle on the way into that adduct.", "r²SCAN+rVV10": -0.86, "HSE06-D3(BJ)": -0.77, "rev-vdW-DF2": -0.6, "RPBE": 0.16, "ωB97M-V": -0.67}, {"member": "SOF₂", "note": "O* + SOF₂ → O–SOF* + F*. S goes to a bridging O of the same Mg atom. The S–O bond forms before the path's start. Any barrier on the way into that adduct is unknown. Other bonds have also changed by the path's end. Another bond has changed by its saddle, so its barrier may be partly another reaction's. The gap all but closes on the way. Its path's highest saddle is another motion's."}, {"member": "SiF₄", "note": "O* + SiF₄ → O–SiF₃* + F*. Si goes to a bridging O of the same Mg atom. The Si–O bond is already made at the path's start, so its saddle is only a later part's, and an earlier one may lie higher. DFT also followed a path whose top lies 0.15 eV lower. Its path's highest saddle is another motion's."}, {"member": "TaF₅", "note": "O* + TaF₅ → O–TaF₄* + F*. Ta goes to a bridging O of the same Mg atom. A learned potential found a saddle 1.0 eV lower, which doesn't lead to the named product. The Ta–O bond is already made at the path's start, and its forming may have a barrier. Its path's highest saddle is another motion's."}, {"member": "TiF₄", "note": "O* + TiF₄ → O–TiF₃* + F*. Ti goes to a bridging O of the same Mg atom. The Ti–O bond is already made at the path's start, and its forming may have a barrier. Its path's highest saddle is another motion's."}, {"member": "WOF₄", "note": "O* + WOF₄ → O–WOF₃* + F*. W goes to a bridging O of the same Mg atom. The W–O bond is already made at the path's start, and its forming may have a barrier. Its path's highest saddle is another motion's."}], "agreement": {"margin": 0.03, "all methods but RPBE": {"on_each_member's_sign": {"agree": 3, "disagree": 0}, "on_each_pair's_order": {"agree": 3, "disagree": 0}}, "all methods": {"on_each_member's_sign": {"agree": 1, "disagree": 2}, "on_each_pair's_order": {"agree": 3, "disagree": 0}}, "HSE06-D3(BJ) against r²SCAN+rVV10": {"on_each_member's_sign": {"agree": 3, "disagree": 0}, "on_each_pair's_order": {"agree": 3, "disagree": 0}, "mean_difference": 0.18, "mean_absolute_difference_as_percent_of_the_mean_size": 15.0, "mean_absolute_difference_in_changes_between_members_as_percent_of_their_mean_size": 12.3}, "rev-vdW-DF2 against r²SCAN+rVV10": {"on_each_member's_sign": {"agree": 3, "disagree": 0}, "on_each_pair's_order": {"agree": 3, "disagree": 0}, "mean_difference": 0.19, "mean_absolute_difference_as_percent_of_the_mean_size": 15.8, "mean_absolute_difference_in_changes_between_members_as_percent_of_their_mean_size": 9.5}, "ωB97M-V against r²SCAN+rVV10": {"on_each_member's_sign": {"agree": 2, "disagree": 0}, "on_each_pair's_order": {"agree": 1, "disagree": 0}, "mean_difference": 0.255, "mean_absolute_difference_as_percent_of_the_mean_size": 18.0, "mean_absolute_difference_in_changes_between_members_as_percent_of_their_mean_size": 4.6}, "RPBE against r²SCAN+rVV10": {"on_each_member's_sign": {"agree": 1, "disagree": 2}, "on_each_pair's_order": {"agree": 3, "disagree": 0}, "mean_difference": 0.993, "mean_absolute_difference_as_percent_of_the_mean_size": 82.5, "mean_absolute_difference_in_changes_between_members_as_percent_of_their_mean_size": 14.8}}}, {"quantity": "the adsorption energy, in eV", "methods_and_checks": ["A model of a step in thermal atomic layer etching. Materials and reagents are varied systematically, so this pair needn't be a known or workable etch. A star marks what is bound to the surface. Each gas is the one written molecule, though some would condense or form dimers, as those of Al and Ga do strongly. Plane-wave PAW DFT on slabs in the DFT code, with no zero-point terms. A learned potential proposed the structures, r²SCAN+rVV10 converged them, and any other method is a single point on those. This sort of step hasn't been checked against measurements on surfaces. RPBE has no dispersion term, so can put a state that dispersion binds, as it does a large adsorbed molecule, far too high. The methods' agreement is therefore also counted without it. A search with twice the effort and another seed led DFT to a highest saddle or a product over 0.1 eV lower in 8 of 28 repeated cases (by up to 1.19 eV), and to another sort of outcome in 3. On bare oxides alone, it found a lower one in 4 of 7. Products in which the halogen has also taken the site of one of the surface's O weren't sought, so the series leave out the few that turned up. "], "members": [{"member": "BF₃", "note": "O* + BF₃ → O–BF₂* + F*. The gas is bound as an adduct, by its B to the surface's O. Its own record lists a doubt.", "r²SCAN+rVV10": -2.31, "HSE06-D3(BJ)": -2.29, "rev-vdW-DF2": -1.95, "RPBE": -1.24, "ωB97M-V": -2.25}, {"member": "CF₄", "note": "O* + CF₄ → O–CF₃* + F*.", "r²SCAN+rVV10": -0.27, "HSE06-D3(BJ)": -0.23, "rev-vdW-DF2": -0.16, "RPBE": 0.17, "ωB97M-V": -0.26}, {"member": "COF₂", "note": "O* + COF₂ → O–COF* + F*. The gas is bound as an adduct, by its C to the surface's O. Its own record lists a doubt.", "r²SCAN+rVV10": -1.52, "HSE06-D3(BJ)": -1.44, "rev-vdW-DF2": -1.23, "RPBE": -0.49, "ωB97M-V": -1.4}, {"member": "GeF₄", "note": "O* + GeF₄ → O–GeF₃* + F*. The gas is bound as an adduct, by its Ge to the surface's O. Its own record lists a doubt.", "r²SCAN+rVV10": -2.47, "HSE06-D3(BJ)": -2.46, "rev-vdW-DF2": -2.02, "RPBE": -1.13, "ωB97M-V": -2.34}, {"member": "MoF₆", "note": "O* + MoF₆ → O–MoF₅* + F*. The gas is bound as an adduct, by its Mo to the surface's O. The gap all but closes on the way. Its own record lists a doubt.", "r²SCAN+rVV10": -2.39, "HSE06-D3(BJ)": -2.36, "rev-vdW-DF2": -1.87, "RPBE": -0.73}, {"member": "NbF₅", "note": "O* + NbF₅ → O–NbF₄* + F*. The gas is bound as an adduct, by its Nb to the surface's O. Its own record lists a doubt.", "r²SCAN+rVV10": -3.21, "HSE06-D3(BJ)": -3.31, "rev-vdW-DF2": -2.68, "RPBE": -1.54, "ωB97M-V": -3.15}, {"member": "PF₅", "note": "O* + PF₅ → O–PF₄* + F*. The gas is bound as an adduct, by its P to the surface's O. Its own record lists a doubt.", "r²SCAN+rVV10": -2.9, "HSE06-D3(BJ)": -2.94, "rev-vdW-DF2": -2.47, "RPBE": -1.48, "ωB97M-V": -2.85}, {"member": "SF₄", "note": "O* + SF₄ → O–SF₃* + F*. The gas is bound as an adduct, by its S to the surface's O.", "r²SCAN+rVV10": -1.45, "HSE06-D3(BJ)": -1.34, "rev-vdW-DF2": -1.22, "RPBE": -0.37, "ωB97M-V": -1.18}, {"member": "SOF₂", "note": "O* + SOF₂ → O–SOF* + F*. The gas is bound as an adduct, by its S to the surface's O. A ligand has all but passed to the surface. The gap all but closes on the way. Its own record lists a doubt.", "r²SCAN+rVV10": -1.77, "HSE06-D3(BJ)": -1.77, "rev-vdW-DF2": -1.52, "RPBE": -0.74}, {"member": "SiF₄", "note": "O* + SiF₄ → O–SiF₃* + F*. The gas is bound as an adduct, by its Si to the surface's O. Its own record lists a doubt.", "r²SCAN+rVV10": -1.94, "HSE06-D3(BJ)": -2.0, "rev-vdW-DF2": -1.49, "RPBE": -0.53, "ωB97M-V": -1.88}, {"member": "TaF₅", "note": "O* + TaF₅ → O–TaF₄* + F*. The gas is bound as an adduct, by its Ta to the surface's O. Its own record lists a doubt.", "r²SCAN+rVV10": -3.35, "HSE06-D3(BJ)": -3.46, "rev-vdW-DF2": -2.79, "RPBE": -1.68, "ωB97M-V": -3.31}, {"member": "TiF₄", "note": "O* + TiF₄ → O–TiF₃* + F*. The gas is bound as an adduct, by its Ti to the surface's O. Its own record lists a doubt.", "r²SCAN+rVV10": -2.5, "HSE06-D3(BJ)": -2.57, "rev-vdW-DF2": -1.93, "RPBE": -0.82, "ωB97M-V": -2.37}, {"member": "WOF₄", "note": "O* + WOF₄ → O–WOF₃* + F*. The gas is bound as an adduct, by its W to the surface's O. Its own record lists a doubt.", "r²SCAN+rVV10": -2.92, "HSE06-D3(BJ)": -3.0, "rev-vdW-DF2": -2.41, "RPBE": -1.28, "ωB97M-V": -2.83}], "agreement": {"margin": 0.03, "all methods but RPBE": {"on_each_member's_sign": {"agree": 13, "disagree": 0}, "on_each_pair's_order": {"agree": 72, "disagree": 3, "too_close_to_tell": 3}}, "all methods": {"on_each_member's_sign": {"agree": 12, "disagree": 1}, "on_each_pair's_order": {"agree": 70, "disagree": 6, "too_close_to_tell": 2}}, "HSE06-D3(BJ) against r²SCAN+rVV10": {"on_each_member's_sign": {"agree": 13, "disagree": 0}, "on_each_pair's_order": {"agree": 76, "disagree": 0, "too_close_to_tell": 2}, "mean_difference": -0.0131, "mean_absolute_difference_as_percent_of_the_mean_size": 2.6, "mean_absolute_difference_in_changes_between_members_as_percent_of_their_mean_size": 8.5}, "rev-vdW-DF2 against r²SCAN+rVV10": {"on_each_member's_sign": {"agree": 13, "disagree": 0}, "on_each_pair's_order": {"agree": 72, "disagree": 1, "too_close_to_tell": 5}, "mean_difference": 0.405, "mean_absolute_difference_as_percent_of_the_mean_size": 18.1, "mean_absolute_difference_in_changes_between_members_as_percent_of_their_mean_size": 17.4}, "ωB97M-V against r²SCAN+rVV10": {"on_each_member's_sign": {"agree": 11, "disagree": 0}, "on_each_pair's_order": {"agree": 53, "disagree": 0, "too_close_to_tell": 2}, "mean_difference": 0.0927, "mean_absolute_difference_as_percent_of_the_mean_size": 4.1, "mean_absolute_difference_in_changes_between_members_as_percent_of_their_mean_size": 7.1}, "RPBE against r²SCAN+rVV10": {"on_each_member's_sign": {"agree": 12, "disagree": 1}, "on_each_pair's_order": {"agree": 71, "disagree": 4, "too_close_to_tell": 3}, "mean_difference": 1.32, "mean_absolute_difference_as_percent_of_the_mean_size": 59.1, "mean_absolute_difference_in_changes_between_members_as_percent_of_their_mean_size": 43.1}}}, {"quantity": "the reaction energy, in eV", "methods_and_checks": ["A model of a step in thermal atomic layer etching. Materials and reagents are varied systematically, so this pair needn't be a known or workable etch. A star marks what is bound to the surface. Each gas is the one written molecule, though some would condense or form dimers, as those of Al and Ga do strongly. Plane-wave PAW DFT on slabs in the DFT code, with no zero-point terms. A learned potential proposed the structures, r²SCAN+rVV10 converged them, and any other method is a single point on those. This sort of step hasn't been checked against measurements on surfaces. RPBE has no dispersion term, so can put a state that dispersion binds, as it does a large adsorbed molecule, far too high. The methods' agreement is therefore also counted without it. A search with twice the effort and another seed led DFT to a highest saddle or a product over 0.1 eV lower in 8 of 28 repeated cases (by up to 1.19 eV), and to another sort of outcome in 3. On bare oxides alone, it found a lower one in 4 of 7. Products in which the halogen has also taken the site of one of the surface's O weren't sought, so the series leave out the few that turned up. "], "members": [{"member": "BF₃", "note": "O* + BF₃ → O–BF₂* + F*. It's to the product of this one path. Its own record lists a doubt.", "r²SCAN+rVV10": -0.04, "HSE06-D3(BJ)": 0.01, "rev-vdW-DF2": 0.06, "RPBE": 0.42, "ωB97M-V": 0.0}, {"member": "CF₄", "note": "O* + CF₄ → O–CF₃* + F*.", "r²SCAN+rVV10": -0.64, "HSE06-D3(BJ)": -0.52, "rev-vdW-DF2": -0.47, "RPBE": 0.08, "ωB97M-V": -0.59}, {"member": "COF₂", "note": "O* + COF₂ → O–COF* + F*. Its own record lists a doubt.", "r²SCAN+rVV10": -0.81, "HSE06-D3(BJ)": -0.75, "rev-vdW-DF2": -0.67, "RPBE": -0.24, "ωB97M-V": -0.75}, {"member": "GeF₄", "note": "O* + GeF₄ → O–GeF₃* + F*. It's to the product of this one path. Its own record lists a doubt.", "r²SCAN+rVV10": -0.21, "HSE06-D3(BJ)": -0.31, "rev-vdW-DF2": -0.05, "RPBE": 0.49, "ωB97M-V": -0.14}, {"member": "MoF₆", "note": "O* + MoF₆ → O–MoF₅* + F*. In its product 3 of the slab's own bonds to O have also parted. The gap all but closes on the way. Its own record lists a doubt.", "r²SCAN+rVV10": -1.06, "HSE06-D3(BJ)": -0.87, "rev-vdW-DF2": -0.73, "RPBE": 0.2}, {"member": "NbF₅", "note": "O* + NbF₅ → O–NbF₄* + F*. In its lowest product the halogen has also taken the site of an O, so its value isn't this step's alone."}, {"member": "PF₅", "note": "O* + PF₅ → O–PF₄* + F*. In its lowest product the halogen has also taken the site of an O, so its value isn't this step's alone."}, {"member": "SF₄", "note": "O* + SF₄ → O–SF₃* + F*. It's to the lowest product that was found, and not the path's own.", "r²SCAN+rVV10": -1.14, "HSE06-D3(BJ)": -1.1, "rev-vdW-DF2": -0.93, "RPBE": -0.27, "ωB97M-V": -1.05}, {"member": "SOF₂", "note": "O* + SOF₂ → O–SOF* + F*. The gap all but closes on the way. It's to the lowest product that was found, and not the path's own. Its own record lists a doubt.", "r²SCAN+rVV10": -1.21, "HSE06-D3(BJ)": -1.24, "rev-vdW-DF2": -0.97, "RPBE": -0.26}, {"member": "SiF₄", "note": "O* + SiF₄ → O–SiF₃* + F*. In its lowest product the halogen has also taken the site of an O, so its value isn't this step's alone."}, {"member": "TaF₅", "note": "O* + TaF₅ → O–TaF₄* + F*. In its lowest product the halogen has also taken the site of an O, so its value isn't this step's alone."}, {"member": "TiF₄", "note": "O* + TiF₄ → O–TiF₃* + F*. It's to the product of this one path. Its own record lists a doubt.", "r²SCAN+rVV10": -0.1, "HSE06-D3(BJ)": -0.23, "rev-vdW-DF2": 0.12, "RPBE": 0.75, "ωB97M-V": -0.02}, {"member": "WOF₄", "note": "O* + WOF₄ → O–WOF₃* + F*. It's to the product of this one path. Its own record lists a doubt.", "r²SCAN+rVV10": -0.43, "HSE06-D3(BJ)": -0.56, "rev-vdW-DF2": -0.21, "RPBE": 0.53, "ωB97M-V": -0.38}], "agreement": {"margin": 0.03, "all methods but RPBE": {"on_each_member's_sign": {"agree": 7, "disagree": 2}, "on_each_pair's_order": {"agree": 34, "disagree": 2}}, "all methods": {"on_each_member's_sign": {"agree": 3, "disagree": 6}, "on_each_pair's_order": {"agree": 26, "disagree": 7, "too_close_to_tell": 3}}, "HSE06-D3(BJ) against r²SCAN+rVV10": {"on_each_member's_sign": {"agree": 8, "disagree": 0, "too_close_to_tell": 1}, "on_each_pair's_order": {"agree": 35, "disagree": 1}, "mean_difference": 0.00778, "mean_absolute_difference_as_percent_of_the_mean_size": 15.1, "mean_absolute_difference_in_changes_between_members_as_percent_of_their_mean_size": 24.6}, "rev-vdW-DF2 against r²SCAN+rVV10": {"on_each_member's_sign": {"agree": 7, "disagree": 2}, "on_each_pair's_order": {"agree": 35, "disagree": 1}, "mean_difference": 0.199, "mean_absolute_difference_as_percent_of_the_mean_size": 31.7, "mean_absolute_difference_in_changes_between_members_as_percent_of_their_mean_size": 14.1}, "ωB97M-V against r²SCAN+rVV10": {"on_each_member's_sign": {"agree": 5, "disagree": 0, "too_close_to_tell": 2}, "on_each_pair's_order": {"agree": 20, "disagree": 0, "too_close_to_tell": 1}, "mean_difference": 0.0629, "mean_absolute_difference_as_percent_of_the_mean_size": 13.1, "mean_absolute_difference_in_changes_between_members_as_percent_of_their_mean_size": 4.5}, "RPBE against r²SCAN+rVV10": {"on_each_member's_sign": {"agree": 3, "disagree": 6}, "on_each_pair's_order": {"agree": 27, "disagree": 6, "too_close_to_tell": 3}, "mean_difference": 0.816, "mean_absolute_difference_as_percent_of_the_mean_size": 130.1, "mean_absolute_difference_in_changes_between_members_as_percent_of_their_mean_size": 50.8}}}]}